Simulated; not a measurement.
{"reaction": "RuF5 + BH3 → RuHF4 + BH2F", "what": "Exchange of ligands in the gas: F on Ru changes places with H on the B of BH3.", "about": "One reaction of two uncharged molecules in the gas. The first is a precursor for atomic layer or chemical vapour deposition, a fragment of one or the product of its earlier exchanges, and the other a co-reactant, etchant, by-product or radical that it may meet. Such reactions run where doses overlap, and are only analogues of those on a surface. The reaction was listed by rule, so the same pair may react faster in another way, and its molecules may never have been made. Each is taken as a monomer, though some, such as BH3 and many of Al's, dimerise. Formulas show which atoms are joined, and no multiple bonds.", "method": {"program": "PySCF 2.15.1, in Gaussian basis sets with density fitting. Elements beyond Kr have scalar-relativistic core potentials, and lighter ones no relativity.", "search": "The learned potential OrbMol-v2 searched each molecule's shapes, conformers and spins. It sought the path from random guesses with the bonds half made, and by drawing the free molecules together, and followed each saddle down on both sides. Isomers of one complex are taken to interconvert freely.", "structures": "The lowest few forms of each molecule and the lowest path's saddles were relaxed in ωB97X-D3(BJ), in def2-TZVP with def2-SVP on C and H. So were that path's intermediates, and the reactants' complex and the deepest one where the potential binds them by over 34 kJ/mol, in one whole spin. That functional also gave the harmonic vibrations (by finite differences), the dipoles, the Mayer bond orders and the Hirshfeld charges, whose free atoms are spherical, spin-restricted Hartree–Fock ones.", "energies": "Single points on those structures in def2-TZVPD, with no counterpoise correction. ωB97M-V is the main method, and each molecule has the spin that is lowest in it. Open shells are unrestricted, and so is a singlet saddle, pair's complex or molecule with a partly filled d shell, where ωB97X-D3(BJ) finds that lower. Those states were tested for stability only in that functional, from which the others start. The d⁰ molecules of Cr, Ru and Os were tested too, unless a doubt says otherwise, but are taken as open shells only where all four functionals prefer that by 8 kJ/mol or more, since exact exchange favours it. Other singlet molecules are restricted and untested. r²SCAN has no exact exchange, and usually puts barriers too low. Spin–orbit coupling is left out, but for the levels of free O, OH and halogen atoms, which are from separate first-order PBE0 runs in our DFT code.", "CCSD(T)": "On restricted Hartree–Fock orbitals with a frozen core, in def2-TZVPP, plus MP2's change on going to def2-QZVPP. It isn't extrapolated to a complete basis. Transition metals' outer s and p shells, and the d shells of Ga to Br and In to I, are correlated in these valence bases with no counterpoise correction, which overbinds their saddles and complexes (by up to 26 kJ/mol, or 39%, in a few tests in MP2).", "thermal_terms": "Ideal gases at 1 bar, of rigid rotors with unscaled harmonic vibrations, each in one conformer. The entropy of modes under about 100 cm⁻¹ is damped by Grimme's formula. All the methods share these terms.", "rates": "Transition-state theory from the free reactants over each saddle, with Eckart's tunnelling. That is in series with their meeting, as hard spheres 5 Å across, and with the products' parting, by detailed balance with such a meeting (or for a single product, with its falling apart at kT/h). They're forward rates, in the limit of high pressure, with any complex in a steady state. An error of 10 kJ/mol changes one eightfold at 300 °C. The shared entropies' error can be tenfold too, and isn't in the spread."}, "known_errors": ["Against measurements on small molecules, ωB97M-V missed three of our five marks. Its reaction enthalpies are off by 7 kJ/mol on average (8%) in 27 cases with no transition metal, which passed, and by 20 (24%) in 14 with one, which missed. Its 16 rates of abstraction are off threefold on average, which passed. Its 12 other rates are off twentyfold, and their changes between like cases by 106%, which missed. The worst are its only two of transition metals: Ti(NMe2)4 with NH3 is ten million times too slow, for no known reason, and Fe(CO)4 with H2, which changes spin, 20,000 times too fast. Its 20 activation energies are off by 7 kJ/mol (42%), which missed. In that order CCSD(T), which lacks that Ti case, is off by 6%, 16%, elevenfold, eightfold and 21%. Four more cases have no calculated rate. Nearly all the rates are of silanes and germanes, and none is of Mo, W, Ru, Rh or Ir, nor of an exchange between centres, a silylation, an addition to an oxo or a transfer of O.", "In 47 random cases with a rate, most of them small, a separate search from other random starts gave one over ten times higher in 1 (2%), by 300,000 times, and over ten times lower in 2.", "DFT refines only the potential's lowest saddle for a stage, unless that fails. "], "molecules": {"RuF5": {"spin": "quartet", "reacting_bonds": ["Ru–F 1.83 Å, order 0.89"], "charges_e": ["Ru +1.02"], "dipole_D": 0.68, "symmetry_number": 4}, "BH3": {"spin": "singlet", "reacting_bonds": ["B–H 1.20 Å, order 0.98"], "charges_e": ["B +0.18"], "dipole_D": 0.0, "symmetry_number": 6}, "RuHF4": {"spin": "quartet", "reacting_bonds": ["Ru–H 1.55 Å, order 0.93"], "charges_e": ["Ru +0.88"], "dipole_D": 0.58, "symmetry_number": 4}, "BH2F": {"spin": "singlet", "reacting_bonds": ["B–F 1.32 Å, order 1.21"], "charges_e": ["B +0.26"], "dipole_D": 0.79, "symmetry_number": 2}}, "reaction_enthalpy_at_298_K_kJ_mol": {"ωB97M-V": -243.4, "PW6B95-D3(BJ)": -239.3, "PBE0-D3(BJ)": -234.8, "r²SCAN-D4": -211.9, "CCSD(T)": -247.6, "range": "35.7 kJ/mol, 15% of their mean size", "signs": "agree"}, "of_which_zero_point_kJ_mol": 4.0, "reaction_entropy_at_298_K_J_mol_K": 16.5, "ωB97M-V_reaction_free_energy_at_1_bar_kJ_mol": {"100 °C": -249.5, "200 °C": -250.8, "300 °C": -252.1, "400 °C": -253.2}, "paths": [{"whole_spin": "quartet", "tries": 64, "path": "The lowest found. A lower one may exist.", "stages": [{"no_barrier": "On the potential the free reactants can fall together into the products' complex with no barrier. ωB97X-D3(BJ) single points at 18 places on that approach, from +19 to -159 kJ/mol over those molecules in their lowest spins, show none over 4 kJ/mol, though one between two of them wouldn't show, and that functional and basis tend to bind more than ωB97M-V does."}], "lowest_complexes_found": [{"what": "the products' complex", "enthalpy_over_the_free_reactants_at_298_K_kJ_mol": {"ωB97M-V": -256.6, "PW6B95-D3(BJ)": -250.8, "PBE0-D3(BJ)": -245.9, "r²SCAN-D4": -223.9, "range": "32.7 kJ/mol, 13% of their mean size", "signs": "agree"}, "entropy_at_298_K_J_mol_K": -96.1, "parting": ["Ru–F 3.36 Å, order 0.00", "B–H 3.13 Å, order 0.00"], "forming": ["Ru–H 1.55 Å, order 0.91", "B–F 1.34 Å, order 1.10"], "charge_on_the_first_reactants_atoms_e": -0.17, "spin_on_them": 3.02}, {"what": "the reactants' complex", "enthalpy_over_the_free_reactants_at_298_K_kJ_mol": {"ωB97M-V": -83.9, "PW6B95-D3(BJ)": -75.9, "PBE0-D3(BJ)": -68.3, "r²SCAN-D4": -28.6, "range": "55.3 kJ/mol, 86% of their mean size", "signs": "agree"}, "entropy_at_298_K_J_mol_K": -112.2, "parting": ["Ru–F 2.19 Å, order 0.22", "B–H 1.28 Å, order 0.68"], "forming": ["Ru–H 3.27 Å, order 0.00", "B–F 1.40 Å, order 0.83"], "charge_on_the_first_reactants_atoms_e": -0.24, "spin_on_them": 2.09}]}], "rates": {"no_saddle": "The methods enter only by the reaction's free energy, so their agreement says nothing of the rate's error.", "°C": [100, 200, 300, 400], "log10_rate_constant_cm3_per_molecule_and_s": {"hard spheres": [-9.2, -9.2, -9.1, -9.1]}, "ωB97M-V_log10_chance_per_collision": [0.0, 0.0, 0.0, 0.0], "ωB97M-V_limited_at_300_°C_by": "the reactants' meeting, so this is only a ceiling, and the need to line up can make the real rate far lower"}, "run_times": ["search over shapes, conformers and spins, with the learned potential OrbMol-v2, 4 runs (4 to 6 atoms): 12 to 32 s each on 4 vCPUs (AMD EPYC).", "ωB97X-D3(BJ) relaxations and vibrations, and single points in four functionals, in PySCF, 2 runs (6 atoms): 1,166 to 4,537 s each on 16 vCPUs (AMD EPYC).", "ωB97X-D3(BJ) relaxations and vibrations, and single points in four functionals, in PySCF, 2 runs (4 atoms): 14 to 30 s each on 4 vCPUs (AMD EPYC).", "search for a reaction's path, with the learned potential OrbMol-v2 (10 atoms): 194 s on 16 vCPUs (AMD EPYC).", "ωB97X-D3(BJ) single points along a path, in PySCF (10 atoms): 670 s on 8 vCPUs (Intel Xeon).", "ωB97X-D3(BJ) relaxation of a complex, its vibrations, and single points in four functionals, in PySCF, 2 runs (10 atoms): 845 to 1,126 s each on 8 vCPUs (AMD EPYC).", "CCSD(T) in a triple-zeta basis, and MP2 in that and a quadruple-zeta one, in PySCF, 2 runs (6 atoms): 1,188 to 1,750 s each on 16 vCPUs (AMD EPYC, Intel Xeon).", "CCSD(T) in a triple-zeta basis, and MP2 in that and a quadruple-zeta one, in PySCF, 2 runs (4 atoms): 5 to 11 s each on 4 vCPUs (AMD EPYC)."]}